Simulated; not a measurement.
{"formula": "Y4Rh2InGe4", "space_group": "C2/m", "property": "orbital make-up of the electronic states", "method": {"name": "r²SCAN, with Löwdin's projections of the states", "program": "our DFT code", "known_error": "In our tests on 61 crystals, our DFT code and VASP agreed within 0.05 eV on a centre and 1 point on a share nine times in ten, but another choice of orbitals often changes a share by 10 to 60% of itself, and typically moves a centre by 0.1 eV, or by 0.3 for an early metal's d and 0.7 for a metal's p."}, "notes": ["Our DFT code projects the states on free atoms' orbitals, made orthogonal by Löwdin's method, and our own script averages over energy, so counts and shares are approximate.", "A shell's centre is the mean energy of the middle 80% of its filled states, over all its element's atoms, and its marks are the means around their 10% and 90% points. Its count includes its share of the bonds, so a formally empty shell has one too.", "Energies are from the Fermi level, and states are counted down to −12 eV, or −17 for Y 4d, In 5s, In 5p, Ge 4s and Ge 4p. A shell may have gaps between its marks, so its centre is a mean and needn't be a level. Weight in a distant band can pull a mark far out, and the centre too.", "Densities of states are of both spins, and are converged to about 5%, except beside narrow peaks and in dips. Those at the Fermi level are averaged over about 0.1 eV, so beside a steep edge they take in its tail.", "The rest of the states lies in shells that aren't named, such as most elements' outer s, or in no orbital, as between the atoms. Most metals' empty p shells aren't projected on, so their neighbours' counts and shares take in part of that weight.", "The d shell of Y is wide enough to take in part of the neighbours' states, so its weight in the filled states and at the Fermi level can be too high.", "These states are calculated without spin–orbit coupling, which would split In 5p."], "structure": {"cell": {"a": 15.745, "b": 4.263, "c": 7.027, "beta": 106.99}, "sites": [["Y", "4i", 0.3459, 0, 0.0697], ["Y", "4i", 0.4124, 0, 0.6161], ["Rh", "4i", 0.2194, 0, 0.6259], ["In", "2a", 0, 0, 0], ["Ge", "4i", 0.0646, 0, 0.658], ["Ge", "4i", 0.2009, 0, 0.2555]], "relaxed_in": "r²SCAN", "starting_structure": "a guess, made by putting other elements into another crystal's structure, and relaxing or resizing it with learned potentials"}, "values": {"filled_shells": {"Y 4d": {"electrons_per_atom": 2.1, "centre_eV": -2.43, "lower_mark_eV": -7.3, "upper_mark_eV": -0.4}, "Rh 4d": {"electrons_per_atom": 8.3, "centre_eV": -2.79, "lower_mark_eV": -4.4, "upper_mark_eV": -1.1}, "In 5s": {"electrons_per_atom": 1.1, "centre_eV": -6.0, "lower_mark_eV": -9.1, "upper_mark_eV": -2.9}, "In 5p": {"electrons_per_atom": 2.1, "centre_eV": -2.82, "lower_mark_eV": -8.0, "upper_mark_eV": -0.7}, "Ge 4s": {"electrons_per_atom": 1.3, "centre_eV": -9.08, "lower_mark_eV": -10.5, "upper_mark_eV": -5.2}, "Ge 4p": {"electrons_per_atom": 2.9, "centre_eV": -3.07, "lower_mark_eV": -5.4, "upper_mark_eV": -0.9}}, "states_at_the_fermi_level_per_eV_per_atom": 0.54, "mean_states_per_eV_per_atom_in_ranges_from_the_fermi_level": {"−1.5 to 0 eV": 0.55, "−0.3 to 0 eV": 0.59, "0 to 0.3 eV": 0.49, "0 to 1.5 eV": 0.45}, "shares_at_the_fermi_level_percent": {"Y 4d": 43, "Rh 4d": 26, "Ge 4p": 20, "In 5p": 5, "Ge 4s": 1, "the rest": 4}, "states_at_the_fermi_level_per_eV_per_atom_of_its_element": {"Y 4d": 0.65, "Rh 4d": 0.76, "In 5s": 0.019, "In 5p": 0.3, "Ge 4s": 0.02, "Ge 4p": 0.3}}, "ground_state": {"method": "r²SCAN", "program": "our DFT code", "energy_above_hull_meV_per_atom": 0, "magnetic_order": "none"}, "notes_on_the_results": {"notes": ["Within 1.5 eV of the Fermi level the density of states, per eV and atom and averaged over about 0.1 eV, is highest (0.73) at −1.25 eV. Within 1.5 eV of the Fermi level it is lowest (0.31) at −0.40 eV."]}, "run_times": {"this_property": ["Our DFT code, r²SCAN single point with density of states (11 atoms, 486 k-points, 2,560-point k-mesh for the density of states): 84 s on 16 vCPUs (AMD EPYC)."]}}